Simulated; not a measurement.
{"title": "Diffusion of Ni through IrSi, as an interstitial", "series": ["Guests in IrSi, between the sites", "Ni in silicides, between the sites"], "method": "Plane-wave PAW DFT in our DFT code, in a neutral periodic cell of the ideal crystal, of fixed size, at 0 K, with no zero-point energy or spin–orbit coupling. The learned potential PET-OMat-S 1.0 proposed starting structures, and gives none of the values. r²SCAN relaxed them with quicker settings: a 2×2×2 k-mesh, a smearing of 0.2 eV, coarser grids, larger cores for a host's late metals, and plane waves that fade out around 390 eV. r²SCAN's energies are single points at those structures, on a 6×6×5 mesh (interpolated from a coarser one) with that cutoff at 570 eV and a search for lower electronic and magnetic states, and are extrapolated from a smearing of 0.1 eV to none. PBEsol, RPBE and optB86b-vdW gave single points on the coarse mesh, with spin only where r²SCAN has moments and with those structures stretched to each one's own lattice, and take r²SCAN's correction for the mesh.", "search": "The potential found 9 forms and tried 42 paths between them. r²SCAN then made 15 relaxations, screened the saddles that could matter by single points, and made 8 climbing-image elastic bands, from bent starts. No saddle's vibrations were calculated. The search lets the guest push out a host atom that stays near, but adds no other defect to the ideal crystal. This is diffusion through the perfect lattice, while in a real film grain boundaries are often much faster.", "definitions": "The migration barrier is the highest saddle of the lowest path found on which the guest can travel without end, over the defect's lowest form. The highest saddle over the guest's own element is the solution energy plus the barrier. The guest comes from face-centred cubic Ni, whose atoms' moments, in μB, are 0.7 in r²SCAN, 0.6 in PBEsol, 0.7 in RPBE and 0.6 in optB86b-vdW. A relaxation volume is by how much the defect would swell the crystal at a fixed shape (which the bulk modulus also assumes), and directions are on the conventional cell's three axes.", "known_errors": "Interstitials' barriers in compounds haven't been checked against measurements. In tests, a final mesh 1.6 times as dense moved 9 barriers by 0.01 eV on average (0.4% of their size, and 0.03 eV at most), and 21 vacancies' formation energies by 0.03 eV on average (1.4% of their size, and 0.13 eV at most). Cells of twice the size moved 14 barriers by 0.09 eV on average (3.0% of their size, and 0.39 eV at most), and 12 vacancies' formation energies by 0.07 eV on average (2.3% of their size, and 0.29 eV at most). VASP in our DFT code's place moved 7 barriers by 0.01 eV on average (0.3% of their size, and 0.02 eV at most), and 4 vacancies' formation energies by 0.01 eV on average (0.3% of their size, and 0.02 eV at most). The search can miss a lower path or form. Of 53 routes that a test searched again, twice as hard and with other potentials, 4 ended with a saddle or a resting form over 0.1 eV lower, and 2 with one that much higher, by up to 23% of the barrier. ", "host": {"name": "IrSi", "structure": "MnP type", "space_group": "Pnma (62)", "r²SCAN lattice constants, Å": [5.54, 3.259, 6.265], "r²SCAN bulk modulus, GPa": 242, "supercell": "96 sites, at least 11.61 Å from their images", "formation energy, eV per atom": {"r²SCAN": -0.73, "PBEsol": -0.73, "RPBE": -0.66, "optB86b-vdW": -0.65}, "r²SCAN mean Bader charges, e": {"Ir": -1.32, "Si": 1.32}, "r²SCAN chemical potentials, in eV from the pure elements'": {"Ir-rich": {"Ir": 0.0, "Si": -1.46}, "Si-rich": {"Ir": -1.46, "Si": 0.0}}}, "values": {"migration barrier, eV": {"r²SCAN": 1.96, "PBEsol": 1.84, "RPBE": 1.78, "optB86b-vdW": 1.92}, "solution energy, eV": {"r²SCAN": 0.81, "PBEsol": 0.7, "RPBE": 0.76, "optB86b-vdW": 0.66}, "highest saddle over the guest's own element, eV": {"r²SCAN": 2.77, "PBEsol": 2.54, "RPBE": 2.54, "optB86b-vdW": 2.58}, "directions": "That barrier is for travel along [0 1 0] or any equivalent.", "migration barrier in all three dimensions, eV": {"r²SCAN": 2.46, "PBEsol": 2.56, "RPBE": 2.29, "optB86b-vdW": 2.45}, "agreement": "r²SCAN, PBEsol, RPBE and optB86b-vdW put the migration barrier from 1.78 to 1.96 eV, a spread of 9% of r²SCAN's value."}, "rates": {"about": "Each is log₁₀ of a rate in s⁻¹, as ν exp(−E/kT) with that functional's energy. ν is 5.8 THz, the frequency in a sine-shaped well of the limiting hop's r²SCAN height, length and mass. That leaves out the entropy and the number of equivalent hops, which can add two or more decades, and an error of 0.1 eV is 0.75 decades at 400 °C.", "one interstitial's passages over the highest saddle": {"100 °C": {"r²SCAN": -13.7, "PBEsol": -12.1, "RPBE": -11.3, "optB86b-vdW": -13.2}, "400 °C": {"r²SCAN": -1.9, "PBEsol": -1.0, "RPBE": -0.6, "optB86b-vdW": -1.6}, "800 °C": {"r²SCAN": 3.5, "PBEsol": 4.1, "RPBE": 4.4, "optB86b-vdW": 3.7}}}, "the lowest form, in r²SCAN": {"form": "The guest lies off the sites, 1.9 Å from the nearest.", "guest's nearest atoms' distances, Å": {"Si": [2.16, 2.16, 2.21, 2.25], "Ir": [2.54, 2.54, 2.57, 2.58, 2.59, 2.67]}, "guest's Bader charge, e": -0.62, "guest's Bader volume, Å³": 10.3, "guest's moment, μB": 0.0, "relaxation volume, Å³": 9.8, "atoms around the guest (x y z from it, Å)": "Si 0.08 -1.85 -1.11; Si 0.08 1.86 -1.11; Si 2.21 0.00 -0.07; Si -0.70 0.00 2.13; Ir 1.09 -1.89 1.30; Ir 1.09 1.89 1.30; Ir -1.69 0.00 -1.93; Ir -1.68 -1.83 0.71; Ir -1.68 1.83 0.71; Ir 1.05 0.00 -2.46; Si -3.35 0.00 -0.18"}, "the highest saddle, in r²SCAN": {"on a hop in which": "the guest moves 1.84 Å and an atom of Si moves 1.72 Å", "guest's nearest atoms' distances, Å": {"Si": [2.11, 2.23, 2.68], "Ir": [2.44, 2.47, 2.62, 2.64]}, "guest's Bader charge, e": -0.27, "guest's Bader volume, Å³": 11.6, "guest's moment, μB": 0.33, "relaxation volume, Å³": 11.2, "atoms around the guest (x y z from it, Å)": "Si -0.30 -0.50 -2.03; Si 1.91 1.08 0.43; Ir 0.88 -0.59 2.20; Ir -1.96 -0.55 1.41; Ir 0.92 1.50 -1.93; Ir -1.86 1.28 -1.38; Si 1.79 -1.97 0.38; Si -0.15 2.80 -0.30; Si -0.85 1.08 2.84; Ir -1.84 -2.25 -1.36; Ir 0.94 -2.43 -1.88; Ir 0.88 2.72 1.91"}, "path": {"about": "Energies here are r²SCAN's with the quicker settings, over form A, which is the lowest with the final ones. These hops can be repeated without end, and each round advances the guest by 3.26 Å along [0 1 0] on average.", "forms": {"A": {"energy, eV": 0.0, "form": "The guest lies off the sites, 1.9 Å from the nearest."}, "B": {"energy, eV": 1.73, "form": "The guest is on a site of Si, 0.35 Å from its centre. An atom of Si lies off the sites, 2.11 Å from the guest."}}, "hops": [{"from": "A", "to": "B", "in which": "the guest moves 1.84 Å and an atom of Si moves 1.72 Å", "top, eV": 1.94}, {"from": "B", "to": "A", "in which": "the guest moves 1.84 Å and an atom of Si moves 1.72 Å", "top, eV": 1.94}]}, "run_times": ["r²SCAN relaxation of the perfect supercell, in our DFT code (96 atoms): 40 s on 16 vCPUs (AMD EPYC).", "r²SCAN single points at the full cutoff, on the fine mesh with a search for lower electronic states, and on the coarse mesh, in our DFT code, 5 runs (96 to 97 atoms): 30 to 39 s each on one H100.", "single points in PBEsol, RPBE, optB86b-vdW, in our DFT code, 2 runs (96 to 97 atoms): 12 to 80 s each on one H100.", "relaxations of a reference crystal or molecule in each functional, in our DFT code, 8 runs (1 to 8 atoms): 8 to 105 s each on 8 vCPUs (AMD EPYC).", "a search for forms and paths with the learned potential PET-OMat-S 1.0, which only proposes structures (97 atoms): 344 s on 8 vCPUs (Intel Xeon).", "a stretch of the search for the lowest path, which is many r²SCAN relaxations and elastic bands, in our DFT code (97 atoms): 416 s on one H100."]}